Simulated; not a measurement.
{"formula": "ScCm2NbO7", "space_group": "Imma", "property": "magnetic ground state among collinear orders", "method": {"name": "r²SCAN", "program": "dft", "known_error": "On compounds of Ce, Yb and the actinides in our tests, it told rightly whether a magnet has a net moment or is an antiferromagnet in 29 of 41, and gave moments to 30 of 43 that have no magnetic order."}, "notes": ["The moments are spins alone, and a site's is that within a sphere whose radius is about 0.4 of its atom's shortest bond.", "A label such as Cm1 counts that element's sites, in the structure's order.", "The values with spin–orbit coupling rest on a further run, with no atom moved and the spins started along c. All the others leave it out.", "Nearly all the compounds of Cm from which the hull is built are copies of like elements' compounds, so a missing competing phase is likelier than usual.", "The gap in r²SCAN is typically 20 to 30% too narrow, by our tests.", "With spin–orbit coupling a gap in r²SCAN is usually too narrow, so it needn't be nearer the real one than the gap without."], "caution": "Some of these results are doubtful; see the notes after them.", "structure": {"cell": {"a": 7.392, "b": 7.51, "c": 10.52}, "sites": [["Sc", "4c", 0.25, 0.25, 0.25], ["Cm", "4a", 0, 0, 0], ["Cm", "4d", 0.25, 0.25, 0.75], ["Nb", "4b", 0, 0, 0.5], ["O", "4e", 0, 0.25, 0.1556], ["O", "4e", 0, 0.25, 0.5667], ["O", "4e", 0, 0.25, 0.8721], ["O", "16j", 0.1971, 0.0342, 0.3753]], "relaxed_in": "r²SCAN", "starting_structure": "a guess, made by putting other elements into another crystal's structure, with its cell estimated from like compounds, by learned potentials and a fit to DFT's volumes"}, "values": {"magnetic_order": "antiferromagnetic", "kind_of_order_is_decided_in_this_method": true, "net_moment_μB_per_formula_unit": 0.0, "site_moments_μB": {"Cm1": [6.36, -6.36], "Cm2": [6.29, -6.29]}, "with_spin_orbit": {"sizes_of_spin_moments_μB": {"Cm": 6.15}}, "without_it_on_the_same_k_points": {"sizes_of_spin_moments_μB": {"Cm": 6.33}}, "list_of_orders": [{"order": "spins opposed in all of the Cm2–Cm2 pairs at 3.70 Å, half of the Cm1–Cm2 pairs at 3.72 Å and none of the Cm1–Cm1 pairs at 6.43 Å", "energy_meV_per_magnetic_atom": -18.1}, {"order": "spins opposed in half of the Cm2–Cm2 pairs at 3.70 Å, 3/4 of the Cm1–Cm2 pairs at 3.72 Å and half of the Cm1–Cm1 pairs at 6.43 Å", "energy_meV_per_magnetic_atom": -18.1}, {"order": "the ground state's order (spins opposed in all of the Cm2–Cm2 pairs at 3.70 Å, half of the Cm1–Cm2 pairs at 3.72 Å and all of the Cm1–Cm1 pairs at 6.43 Å)", "energy_meV_per_magnetic_atom": -17.9}, {"order": "parallel spins", "energy_meV_per_magnetic_atom": 0}]}, "ground_state": {"method": "r²SCAN", "program": "dft", "energy_above_hull_meV_per_atom": 32}, "notes_on_the_results": {"notes": ["By their coarse meshes of k-points, the list's energies can be several meV off.", "Spins are opposed in all of the Cm2–Cm2 pairs at 3.70 Å and in half of the Cm1–Cm2 pairs at 3.72 Å. The spins form alternating (110) layers, 2.6 Å apart.", "This is the lowest state found from 11 collinear starts. The list's distances and energies, per Cm, are from rougher runs with fewer k-points, on the structure relaxed from parallel spins. With the full k-points, and relaxed only where that promised a gain, this state lies 17.8 meV per Cm below parallel spins. Relaxing this order promised next to no gain, so its structure is the one to which the parallel start relaxed. The order that is lowest in the list has no final run to set against this one, so the pattern of the opposed spins is in doubt. The list leaves out further states, from −17.8 up."]}}